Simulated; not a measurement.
{"formula": "Ca11SnSb9", "space_group": "Iba2", "property": "Bader charges", "method": {"name": "r²SCAN+rVV10, with Bader's analysis of the density", "program": "our DFT code", "known_error": "In our tests on over 100 crystals, our DFT code's and VASP's mean charges of an element differed by 0.01 e in the median, and by about 0.3 e at most, in perchlorates, where our DFT code's match a calculation with all the electrons."}, "notes": ["Sites are numbered by element in the order of the structure's list, and are given only where an element's atoms differ by 0.05 e or more.", "A Bader charge is not an oxidation state: in a salt it's usually smaller, and in an alloy it also counts how the atoms share the space.", "Our own script averages the atoms' charges, and gives any maximum of the density on a bond between two like atoms of a non-metal or metalloid to those atoms.", "Electrons between the atoms, as in an electride, count as an atom's unless the density has a maximum there.", "The values leave out spin–orbit coupling."], "values": {"mean_charges_e": {"Ca": 1.39, "Sn": -0.11, "Sb": -1.69}, "charges_of_unlike_sites_e": {"Ca1": 1.38, "Ca2": 1.35, "Ca3": 1.37, "Ca4": 1.41, "Ca5": 1.4, "Ca6": 1.41, "Sb1": -2.04, "Sb2": -1.45, "Sb3": -1.61, "Sb4": -1.58, "Sb5": -1.94}, "mean_basin_volumes_Å3": {"Ca": 15.4, "Sn": 30.1, "Sb": 46.9}}, "structure": {"cell": {"a": 11.898, "b": 12.504, "c": 16.731}, "sites": [["Ca", "4a", 0, 0, 0], ["Ca", "8c", 0.0727, 0.2779, 0.027], ["Ca", "8c", 0.0815, 0.271, 0.3432], ["Ca", "8c", 0.1665, 0.1766, 0.6848], ["Ca", "8c", 0.1827, 0.4468, 0.554], ["Ca", "8c", 0.185, 0.4433, 0.8144], ["Sn", "4a", 0, 0, 0.2937], ["Sb", "4b", 0, 0.5, 0.433], ["Sb", "8c", 0.0337, 0.3911, 0.1872], ["Sb", "8c", 0.1354, 0.1169, 0.1784], ["Sb", "8c", 0.1621, 0.1554, 0.8752], ["Sb", "8c", 0.175, 0.1755, 0.5017]], "relaxed_in": "r²SCAN+rVV10", "starting_structure": "a guess, made by putting other elements into another crystal's structure, and relaxing or resizing it with learned potentials"}, "ground_state": {"method": "r²SCAN+rVV10", "program": "our DFT code", "energy_above_hull_meV_per_atom": 2, "magnetic_order": "none"}, "notes_on_the_results": {"notes": ["The remaining notes are on the crystal's structure and ground state.", "The ground state's Fermi level lies about 0.1 eV above a gap of about 0.7 eV, with 2 electrons between them for every 42 atoms."]}, "run_times": {"this_property": ["Our DFT code, r²SCAN+rVV10 single point with Bader charges (42 atoms, 72 k-points): 1.9 min on 16 vCPUs (AMD EPYC)."]}}